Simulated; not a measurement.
{"film": "amorphous In–Zn oxide (In:Zn = 5:1)", "defect": "one added F", "series": "Added F atoms in amorphous In–Zn oxide (In:Zn = 5:1), from site to site", "method": "Plane-wave PAW DFT in our DFT code, at the one k-point (¼, ¼, ¼) and at the film's own fixed lattice. r²SCAN found the structures, with the middle of a smooth cutoff at 330 eV in the searches and then at 540 eV. HSE06, DD-PBE0 and HISS are single points at those structures, at 510 eV. DD-PBE0 has 1/ε∞ = 0.244 of exact exchange, by the film's calculated ε∞, and HISS is a double range-separated hybrid. An even number of electrons was relaxed without spin, and then tested for a lower magnetic state in r²SCAN, but not in the hybrids. \"HSE06, relaxed\" is no single point, but has each structure converged again in HSE06. At each charge DFT relaxed starting structures about the site. Where a first round of those gave a form of the wanted sort, with an even number of electrons, a learned potential proposed more. The lowest form of that sort was taken, which needn't be the lowest in the cell. Where hops were searched, it then settled, step by step, into any lower minimum that it reaches with its charge kept, either over less than 0.2 eV or, if that minimum is no hop away, by a way no higher than its lowest hop. The film wasn't annealed about it. Only the ion F⁻ was searched, between the film's atoms or in the place of an O that it pushes out. The first starts lay within about 3.5 Å of the chosen O, and were followed wherever they relaxed to. A hop moves the defect by over 1.5 Å, or changes which anions are bonded to each other. It keeps its charge all the way, and in r²SCAN has a barrier back of at least 0.15 eV. Ways on which the charge leaves for a band weren't aimed at, and don't count. A move of under 2.5 Å counts only if the ion both loses a metal and gains one. Changing places with an O was hardly searched. A hop may only cross the void that it's in, and leaving that can take several times as much, so the lowest doesn't show how mobile it is. A hop's barrier is r²SCAN's highest saddle over the start, with no zero-point energy or correction for images. Where it has several, those within 0.1 eV of that one were tested too, and some lower ones, as where its prefactor is large. Its rate adds the waiting time over any of them that lengthens the wait by a quarter or more in some method. An untested one may still be the slowest. A rate is along that one way, and counts no time in any minimum but the start. A hop's end may fall further. A single hop may be undone, so these aren't the activation energies of diffusion. Climbing-image nudged elastic bands (NEBs) ran towards the likeliest neighbouring minima. A saddle was sought at each hump, and any that converged was relaxed down both sides, until saddles, or NEBs with no hump, joined the two ends, or a few rounds had run. The lowest hops found are given, with each sort of end in turn. Rates are from harmonic transition-state theory with quantum modes and no thermal expansion, times Skodje and Truhlar's tunnelling factor for a parabolic barrier. A prefactor is one saddle's rate divided by exp(−barrier/kT), so it includes the zero-point energy, which the barrier leaves out. Every method's rate has r²SCAN's prefactor, in which any other mode within 15 cm⁻¹ of zero counts as 15. The modes are the whole cell's, at the lower cutoff. Structures and charges are r²SCAN's. A way that was still unjoined after a few rounds of NEBs was dropped, unless those put it under every joined hop, in which case more were run. In, Ga and Zn count as bonded to O, F or N within 2.65, 2.35 and 2.5 Å, and to Cl within 0.35 more. Two anions are bonded within 2.1 Å, or 2.3 with Cl. A metal's count of O leaves out an added O₂. Its bond to O is broken or made if it passes that length by 0.15 Å on both sides.", "film's_making": "The film is modelled by 7 cubic, periodic and stoichiometric cells of 174 atoms, with no surface and no hydrogen of their own. A learned potential cooled each from a melt, at 30 K/ps from 1,900 to 700 K, at no pressure. Most compositions were cooled more slowly, but those like this one then tend to crystallise. 1 more of this film's cells was dropped for beginning to crystallise. r²SCAN relaxed the cells to zero pressure, though a cube keeps a shear stress of about 1 GPa, and aged them: it put a vacancy (neutral, and +2) or a proton at each O, or a hydride beside each metal atom, relaxed, undid that and relaxed again, and kept any form that was over 0.04 eV lower with no O–O or metal–metal bond. A wider search can still find lower ones. A sputtered or ALD film isn't made so, and its structure may differ.", "known_errors": "At 14 sites of seven such defects in two compositions, r²SCAN's search was repeated with about twice the starts and paths. Two, of F and Cl in an O's place, found lower starts and hadn't ended. Of the others' 14 lowest barriers, eight stayed within 0.05 eV, and six fell, by 3 to 23%, so a lower hop is often missed. Converged again in cells four times as large, in r²SCAN at the lower cutoff, 13 barriers moved by 0.06 eV (root mean square; 4% of their mean), and one of them by about 20%. Another, which moves 26 atoms, didn't converge there. At the same structures, 94 r²SCAN barriers, none of them O₂'s, differed in VASP by 0.05 eV (root mean square; 4% of their mean), and the oxide ion's by 9%. Against the RPA at the same structures, 131 barriers of F, Cl, N₂ and the oxide ion differed by 8% in r²SCAN, 4% in HSE06, 5% in DD-PBE0 and 14% in HISS (root mean squares, over their mean of 1.3 eV). These defects' prefactors weren't tested, and nor was the harmonic approximation.", "lab_check": "We know of no measured barrier or rate that is surely this defect's, so these values are unchecked.", "cell": {"atoms": "In60 Zn12 O102", "side_Å": 13.24, "film's_density_g/cm³": 6.63}, "site": "cell 6, site 100, an O that was chosen at random, apart from its cell's others", "charges": [{"charge": "−1", "start": {"it_is": "a fluoride ion", "its_anions": [{"atom": "F", "its_metals_(and_how_many_O_each_has)": "In at 2.14 Å (4 O), In at 2.21 Å (5 O)", "Bader_charge_e": -0.79}]}, "search": "42 relaxations at neighbouring places, 37 NEBs and 37 saddles, some of which may be the same", "hops": [{"hop": "F moves to another place", "its_move_Å": 2.44, "its_metals": {"kept": "none", "lost": "In2", "gained": "In2"}, "saddles_on_the_way": 4, "film's_change": {"furthest_move": "F by 2.44 Å", "move_over_0.5_Å": "1 F, 6 O and 3 In", "bonds_broken": "7 In–O", "bonds_made": "6 In–O"}, "saddle": {"its_unstable_mode_moves_most": "O", "its_anions": [{"atom": "F", "its_metals_(and_how_many_O_each_has)": "In at 2.19 Å (5 O), In at 2.20 Å (4 O)", "Bader_charge_e": -0.81}], "moving_O's_metals": "Zn at 1.98 Å (5 O), In at 2.09 Å (6 O), In at 2.14 Å (6 O)", "atoms_within_3.5_Å_of_the_moving_O_xyz": "O 0.00 0.00 0.00; Zn -0.16 -1.55 1.22; In -0.82 0.92 -1.69; In 1.88 1.01 -0.12; O 2.09 -0.35 -1.94; In 0.64 -1.87 -2.11; O -0.17 -2.89 -0.34; O 0.47 -0.59 2.88; O 0.69 2.51 -1.45; In 0.13 1.39 2.73; O -2.66 -0.10 -1.61; O 3.01 -0.56 0.70; O 1.33 2.45 1.47; O -2.11 2.29 -0.46", "imaginary_wavenumber_cm⁻¹": 76}, "end": {"it_is": "a fluoride ion", "its_anions": [{"atom": "F", "its_metals_(and_how_many_O_each_has)": "In at 2.12 Å (5 O), In at 2.15 Å (5 O)", "Bader_charge_e": -0.8}]}, "end_over_the_start_eV": {"r²SCAN": 1.19, "HSE06": 1.25, "DD-PBE0": 1.25, "HISS": 1.42, "HSE06, relaxed": 1.26}, "barrier_eV": {"r²SCAN": 1.34, "HSE06": 1.43, "DD-PBE0": 1.43, "HISS": 1.65, "HSE06, relaxed": 1.41}, "barrier's_range_across_methods": {"eV": 0.31, "percent_of_their_mean": 21}, "zero-point_change_eV": -0.06, "other_saddles_that_slow_it": [{"over_r²SCAN's_highest_eV": {"r²SCAN": -0.12, "HSE06": -0.12, "DD-PBE0": -0.13, "HISS": -0.15}, "imaginary_wavenumber_cm⁻¹": 48, "zero-point_change_eV": -0.06, "prefactor_THz": {"100 °C": 210.0, "250 °C": 170.0, "400 °C": 160.0}}], "rates": {"100 °C": {"prefactor_THz": 780.0, "log10_of_the_rate_per_second": {"r²SCAN": -3.3, "HSE06": -4.5, "DD-PBE0": -4.4, "HISS": -7.4, "HSE06, relaxed": -4.2}, "range_in_decades": 4.1}, "250 °C": {"prefactor_THz": 660.0, "log10_of_the_rate_per_second": {"r²SCAN": 1.8, "HSE06": 0.9, "DD-PBE0": 1.0, "HISS": -1.1, "HSE06, relaxed": 1.1}, "range_in_decades": 2.9}, "400 °C": {"prefactor_THz": 620.0, "log10_of_the_rate_per_second": {"r²SCAN": 4.6, "HSE06": 3.9, "DD-PBE0": 3.9, "HISS": 2.3, "HSE06, relaxed": 4.1}, "range_in_decades": 2.2}}, "notes": ["Its rates count the other saddle given too, while the barrier and the prefactor beside them are those of r²SCAN's highest alone. A height over it is from single points at both saddles, as the search left them, with spin tested only at a narrow gap. Relaxed HSE06 takes HSE06's."]}, {"hop": "F moves to another place", "its_move_Å": 2.8, "its_metals": {"kept": "none", "lost": "In2", "gained": "In3"}, "saddles_on_the_way": 5, "at_the_highest": "a rearrangement on the way", "film's_change": {"furthest_move": "F by 2.80 Å", "move_over_0.5_Å": "1 F, 5 O and 3 In", "bonds_broken": "6 In–O", "bonds_made": "5 In–O"}, "saddle": {"its_unstable_mode_moves_most": "O", "its_anions": [{"atom": "F", "its_metals_(and_how_many_O_each_has)": "In at 2.22 Å (5 O), In at 2.27 Å (6 O), In at 2.37 Å (5 O)", "Bader_charge_e": -0.8}], "moving_O's_metals": "In at 2.07 Å (5 O), In at 2.35 Å (6 O), In at 2.53 Å (5 O), In at 2.56 Å (5 O)", "atoms_within_3.5_Å_of_the_moving_O_xyz": "O 0.00 0.00 0.00; In -1.16 -1.71 -0.18; In -0.08 1.34 1.93; In 2.26 -0.53 1.01; In 0.07 0.68 -2.47; O -0.91 -1.07 -2.44; O 0.99 -0.31 2.65; O 1.65 2.15 1.05; O -1.26 2.76 0.66; In -2.83 1.16 0.64; O -2.00 0.45 2.40; F 2.08 -0.26 -2.48; O 1.18 2.40 -2.18; In 0.66 3.39 -0.34", "imaginary_wavenumber_cm⁻¹": 85}, "end": {"it_is": "a fluoride ion", "its_anions": [{"atom": "F", "its_metals_(and_how_many_O_each_has)": "In at 2.13 Å (5 O), In at 2.16 Å (6 O), In at 2.28 Å (5 O)", "Bader_charge_e": -0.78}]}, "end_over_the_start_eV": {"r²SCAN": 0.95, "HSE06": 0.96, "DD-PBE0": 0.96, "HISS": 1.02, "HSE06, relaxed": 0.9}, "barrier_eV": {"r²SCAN": 1.35, "HSE06": 1.49, "DD-PBE0": 1.48, "HISS": 1.71, "HSE06, relaxed": 1.48}, "barrier's_range_across_methods": {"eV": 0.36, "percent_of_their_mean": 24}, "zero-point_change_eV": -0.07, "other_saddles_that_slow_it": [{"over_r²SCAN's_highest_eV": {"r²SCAN": 0.0, "HSE06": -0.03, "DD-PBE0": -0.03, "HISS": -0.04}, "imaginary_wavenumber_cm⁻¹": 53, "zero-point_change_eV": -0.06, "prefactor_THz": {"100 °C": 290.0, "250 °C": 240.0, "400 °C": 230.0}}], "rates": {"100 °C": {"prefactor_THz": 220.0, "log10_of_the_rate_per_second": {"r²SCAN": -4.1, "HSE06": -5.9, "DD-PBE0": -5.8, "HISS": -8.8, "HSE06, relaxed": -5.8}, "range_in_decades": 4.7}, "250 °C": {"prefactor_THz": 180.0, "log10_of_the_rate_per_second": {"r²SCAN": 1.0, "HSE06": -0.2, "DD-PBE0": -0.2, "HISS": -2.3, "HSE06, relaxed": -0.2}, "range_in_decades": 3.3}, "400 °C": {"prefactor_THz": 160.0, "log10_of_the_rate_per_second": {"r²SCAN": 3.9, "HSE06": 2.9, "DD-PBE0": 2.9, "HISS": 1.3, "HSE06, relaxed": 2.9}, "range_in_decades": 2.6}}, "notes": ["Its rates count the other saddle given too, while the barrier and the prefactor beside them are those of r²SCAN's highest alone. A height over it is from single points at both saddles, as the search left them, with spin tested only at a narrow gap. Relaxed HSE06 takes HSE06's."]}], "barriers_of_the_other_hops_that_were_found,_in_r²SCAN_at_the_lower_cutoff_eV": [2.07, 2.21, 2.54], "notes": ["While its hops were searched, it settled 0.05 eV under the first search's lowest form, in r²SCAN, and they start from there."]}], "note_on_the_runs": "A run of rough relaxations has up to four, with the time of all and the steps of the longest.", "run_times": ["rough r²SCAN relaxations of a search, in our DFT code, 12 runs (175 atoms): 176 to 1,675 s each on 4 vCPUs (AMD EPYC, AMD EPYC 9755, Intel Xeon).", "rough r²SCAN bands, with their saddles and descents, in our DFT code, 37 runs (175 atoms): 350 to 5,800 s each on 4 vCPUs (AMD EPYC, AMD EPYC 9755, Intel Xeon).", "r²SCAN saddle search and single point, in our DFT code, 2 runs (175 atoms): 246 to 307 s each on 8 vCPUs (AMD EPYC).", "single points in HSE06, DD-PBE0, HISS, with the search for lower states, in our DFT code, 4 runs (175 atoms): 40 to 56 s each on one H100.", "HSE06 saddle search and single point, in our DFT code, 2 runs (175 atoms): 32 s each on one H100.", "r²SCAN relaxation and single point, in our DFT code, 2 runs (175 atoms): 192 s each on 8 vCPUs (AMD EPYC).", "HSE06 relaxation and single point, in our DFT code, 2 runs (175 atoms): 26 to 31 s each on one H100.", "the whole cell's rough r²SCAN force constants, by finite differences, in our DFT code, 6 runs (175 atoms): 210 to 253 s each on one H100.", "single points in r²SCAN, HSE06, DD-PBE0, HISS, with the search for lower states, in our DFT code, 5 runs (175 atoms): 41 to 76 s each on one H100."]}